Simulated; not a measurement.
{"film": "amorphous In₂O₃", "defect": "one F in place of an O", "series": "F atoms in place of O in amorphous In₂O₃, from site to site", "method": "Plane-wave PAW DFT in our DFT code, at the one k-point (¼, ¼, ¼) and at the film's own fixed lattice. r²SCAN found the structures, with the middle of a smooth cutoff at 330 eV in the searches and then at 540 eV. HSE06, DD-PBE0 and HISS are single points at those structures, at 510 eV. DD-PBE0 has 1/ε∞ = 0.243 of exact exchange, by the film's calculated ε∞, and HISS is a double range-separated hybrid. An even number of electrons was relaxed without spin, and then tested for a lower magnetic state in r²SCAN, but not in the hybrids. \"HSE06, relaxed\" is no single point, but has each structure converged again in HSE06. At each charge DFT relaxed starting structures about the site. Where a first round of those gave a form of the wanted sort, with an even number of electrons, a learned potential proposed more. The lowest form of that sort was taken, which needn't be the lowest in the cell. Where hops were searched, it then settled, step by step, into any lower minimum that it reaches with its charge kept, either over less than 0.2 eV or, if that minimum is no hop away, by a way no higher than its lowest hop. The film wasn't annealed about it. At +1 it's the ion F⁻ at the chosen O's site, or within 2.5 Å of it. At −1, r²SCAN searched for a form that traps two further electrons on metals, of which one lies within 4.2 Å of that site or of the ion. Where there is none, or the level (+1/−1) lies over the conduction edge, it's a shallow donor as far as this search shows, and any such trap is at most metastable. Its starts had the ion at or beside its site, so that form and level are for an ion that has had no time to diffuse away. Parting into a neutral vacancy and a distant ion is often lower, and is estimated apart, where both were calculated. That adds the vacancy's formation energy to that of the added ion that is its cell's lowest in r²SCAN, with no interaction or barrier. Charge 0 wasn't searched, since all three traps of one electron that we tested gave it to the band in a larger cell. A hop moves the defect by over 1.5 Å, or changes which anions are bonded to each other. It keeps its charge all the way, and in r²SCAN has a barrier back of at least 0.15 eV. Ways on which the charge leaves for a band weren't aimed at, and don't count. A move of under 2.5 Å counts only if the ion both loses a metal and gains one. Changing places with an O was hardly searched. A hop may only cross the void that it's in, and leaving that can take several times as much, so the lowest doesn't show how mobile it is. Its hops were aimed at places between the film's atoms. Most leave its own site vacant, though an O may move in. Those by way of a second vacancy, which may be far lower, weren't searched. A hop's barrier is r²SCAN's highest saddle over the start, with no zero-point energy or correction for images. Where it has several, those within 0.1 eV of that one were tested too, and some lower ones, as where its prefactor is large. Its rate adds the waiting time over any of them that lengthens the wait by a quarter or more in some method. An untested one may still be the slowest. A rate is along that one way, and counts no time in any minimum but the start. A hop's end may fall further. A single hop may be undone, so these aren't the activation energies of diffusion. Climbing-image nudged elastic bands (NEBs) ran towards the likeliest neighbouring minima. A saddle was sought at each hump, and any that converged was relaxed down both sides, until saddles, or NEBs with no hump, joined the two ends, or a few rounds had run. The lowest hops found are given, with each sort of end in turn. Rates are from harmonic transition-state theory with quantum modes and no thermal expansion, times Skodje and Truhlar's tunnelling factor for a parabolic barrier. A prefactor is one saddle's rate divided by exp(−barrier/kT), so it includes the zero-point energy, which the barrier leaves out. Every method's rate has r²SCAN's prefactor, in which any other mode within 15 cm⁻¹ of zero counts as 15. The modes are the whole cell's, at the lower cutoff. Structures and charges are r²SCAN's. A way that was still unjoined after a few rounds of NEBs was dropped, unless those put it under every joined hop, in which case more were run. In, Ga and Zn count as bonded to O, F or N within 2.65, 2.35 and 2.5 Å, and to Cl within 0.35 more. Two anions are bonded within 2.1 Å, or 2.3 with Cl. A metal's count of O leaves out an added O₂. Its bond to O is broken or made if it passes that length by 0.15 Å on both sides.", "film's_making": "The film is modelled by 7 cubic, periodic and stoichiometric cells of 180 atoms, with no surface and no hydrogen of their own. A learned potential cooled each from a melt, at 30 K/ps from 1,900 to 700 K, at no pressure. Most compositions were cooled more slowly, but those like this one then tend to crystallise. 5 more of this film's cells were dropped for beginning to crystallise. r²SCAN relaxed the cells to zero pressure, though a cube keeps a shear stress of about 1 GPa, and aged them: it put a vacancy (neutral, and +2) or a proton at each O, or a hydride beside each metal atom, relaxed, undid that and relaxed again, and kept any form that was over 0.04 eV lower with no O–O or metal–metal bond. A wider search can still find lower ones. A sputtered or ALD film isn't made so, and its structure may differ.", "known_errors": "At 14 sites of seven such defects in two compositions, r²SCAN's search was repeated with about twice the starts and paths. Two, of F and Cl in an O's place, found lower starts and hadn't ended. Of the others' 14 lowest barriers, eight stayed within 0.05 eV, and six fell, by 3 to 23%, so a lower hop is often missed. Converged again in cells four times as large, in r²SCAN at the lower cutoff, 13 barriers moved by 0.06 eV (root mean square; 4% of their mean), and one of them by about 20%. Another, which moves 26 atoms, didn't converge there. At the same structures, 94 r²SCAN barriers, none of them O₂'s, differed in VASP by 0.05 eV (root mean square; 4% of their mean), and the oxide ion's by 9%. Against the RPA at the same structures, 131 barriers of F, Cl, N₂ and the oxide ion differed by 8% in r²SCAN, 4% in HSE06, 5% in DD-PBE0 and 14% in HISS (root mean squares, over their mean of 1.3 eV). These defects' prefactors weren't tested, and nor was the harmonic approximation.", "lab_check": "We know of no measured barrier or rate that is surely this defect's, so these values are unchecked.", "cell": {"atoms": "In72 O108", "side_Å": 13.43, "film's_density_g/cm³": 6.77}, "site": "cell 5, site 153 (In4), an O that was chosen at random, apart from its cell's others", "charges": [{"charge": "+1", "start": {"it_is": "a fluoride ion", "its_anions": [{"atom": "F", "its_metals_(and_how_many_O_each_has)": "In at 2.23 Å (5 O), In at 2.26 Å (5 O), In at 2.56 Å (6 O)", "Bader_charge_e": -0.82}]}, "search": "18 relaxations at neighbouring places, 15 NEBs and 15 saddles, some of which may be the same", "hops": [{"hop": "F changes places with an O", "its_move_Å": 2.98, "its_metals": {"kept": "In", "lost": "In2", "gained": "In"}, "from_its_site_at_the_start_and_the_end_Å": [0.3, 2.8], "an_O_ends_within_1_Å_of_where_it_was": true, "saddles_on_the_way": 3, "film's_change": {"furthest_move": "F by 2.98 Å", "move_over_0.5_Å": "1 F and 2 O", "bonds_broken": "2 In–O", "bonds_made": "4 In–O"}, "saddle": {"its_unstable_mode_moves_most": "F", "its_anions": [{"atom": "F", "its_metals_(and_how_many_O_each_has)": "In at 2.08 Å (4 O), In at 2.22 Å (5 O)", "Bader_charge_e": -0.78}], "atoms_within_3.5_Å_of_the_moving_F_xyz": "F 0.00 0.00 0.00; In -0.19 1.33 1.58; In 2.16 -0.05 -0.51; O 0.55 -1.79 -1.53; O 1.90 0.96 1.54; In -1.17 -0.77 -2.48; O -1.32 2.68 0.49; In -0.04 -3.07 -0.06; O -0.70 1.18 -2.76; O -2.17 0.58 2.21; O -1.88 -2.69 0.70; O -3.04 -0.22 -1.56", "imaginary_wavenumber_cm⁻¹": 70}, "end": {"it_is": "a fluoride ion", "its_anions": [{"atom": "F", "its_metals_(and_how_many_O_each_has)": "In at 2.27 Å (5 O), In at 2.27 Å (4 O)", "Bader_charge_e": -0.82}]}, "end_over_the_start_eV": {"r²SCAN": 0.06, "HSE06": 0.08, "DD-PBE0": 0.08, "HISS": 0.14, "HSE06, relaxed": 0.1}, "barrier_eV": {"r²SCAN": 1.86, "HSE06": 1.73, "DD-PBE0": 1.74, "HISS": 1.66, "HSE06, relaxed": 1.72}, "barrier's_range_across_methods": {"eV": 0.2, "percent_of_their_mean": 11}, "zero-point_change_eV": 0.05, "rates": {"100 °C": {"prefactor_THz": 0.47, "log10_of_the_rate_per_second": {"r²SCAN": -13.4, "HSE06": -11.7, "DD-PBE0": -11.9, "HISS": -10.8, "HSE06, relaxed": -11.5}, "range_in_decades": 2.7}, "250 °C": {"prefactor_THz": 0.63, "log10_of_the_rate_per_second": {"r²SCAN": -6.1, "HSE06": -4.9, "DD-PBE0": -5.0, "HISS": -4.2, "HSE06, relaxed": -4.7}, "range_in_decades": 1.9}, "400 °C": {"prefactor_THz": 0.72, "log10_of_the_rate_per_second": {"r²SCAN": -2.1, "HSE06": -1.1, "DD-PBE0": -1.2, "HISS": -0.6, "HSE06, relaxed": -1.0}, "range_in_decades": 1.5}}}], "barriers_of_the_other_hops_that_were_found,_in_r²SCAN_at_the_lower_cutoff_eV": [2.36, 2.69, 3.2]}], "note_on_the_runs": "A run of rough relaxations has up to four, with the time of all and the steps of the longest.", "run_times": ["rough r²SCAN relaxations of a search, in our DFT code, 5 runs (180 atoms): 487 to 1,048 s each on 4 vCPUs (AMD EPYC, Intel Xeon).", "rough r²SCAN bands, with their saddles and descents, in our DFT code, 17 runs (180 atoms): 241 to 4,516 s each on 4 vCPUs (AMD EPYC, Intel Xeon).", "r²SCAN saddle search and single point, in our DFT code (180 atoms): 701 s on 8 vCPUs (Intel Xeon).", "single points in HSE06, DD-PBE0, HISS, with the search for lower states, in our DFT code, 2 runs (180 atoms): 49 to 50 s each on one H100.", "HSE06 saddle search and single point, in our DFT code (180 atoms): 41 s on one H100.", "r²SCAN relaxation and single point, in our DFT code (180 atoms): 556 s on 8 vCPUs (Intel Xeon).", "HSE06 relaxation and single point, in our DFT code (180 atoms): 27 s on one H100.", "the whole cell's rough r²SCAN force constants, by finite differences, in our DFT code, 2 runs (180 atoms): 233 to 244 s each on one H100."]}